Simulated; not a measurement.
{"material": "P-3m1 HfS₂(0001) on Fm-3m Cs₂TeCl₆(111)", "family": "junctions of semiconductors and insulators", "design": {"substrate": "Cs2TeCl6", "film": "HfS2", "fit": 1}, "method": "One abrupt interface between two stoichiometric slabs in vacuum, at 0 K, with the film strained to the substrate. Indices are on the axes of each space group's standard setting. Each crystal was relaxed beforehand in r²SCAN+rVV10 in VASP. The learned potential PET-MAD ranked its faces and endings, and with D3 chose the arrangement, and but for magnetic metals and some other magnets set the film's thinning and inner displacements and each slab's far face, which DFT holds as they are. r²SCAN+rVV10 in our DFT code (PAW, 480 eV, dipole correction) relaxed up to 6 Å on each side of the interface, and the same atoms of each slab alone, for up to three pairs of endings. The values are those of the pair with the highest work of separation less the cost of its two cuts, which is the potential's less what the bare slabs gain in DFT. Band edges are those of the unstrained bulk crystals in HSE06, plus any spin–orbit shift from r²SCAN in VASP, lined up by the atoms' potentials in each slab's middle, and followed to the interface along any field there.", "check_against_measurements": {"summary": "The valence offsets were compared with published measurements on 103 pairs, whatever face was measured, and the conduction offsets on 40, many of them derived from measured gaps. They were 0.91 and 0.93 eV off (root mean square). Half of the valence offsets were within 0.38 eV, but 19 missed by over 1 eV, and the worst by 3.9 eV. Sorted afterwards, those with a face that is said to be made neutral by a partly filled plane, or with a warning of a field, did no better than predicting no change, and those with a gap of over 6 eV were about 1.2 eV off. The work and the dipole are unchecked. About a fifth of the library was added after this comparison: most of its magnets, ordered alloys and semimetals, every crystal of over 24 atoms, and those with Pr, Nd or a noble gas.", "properties": {"valence offset": {"bar": "missed, with a mean error in a change of 0.92 eV, against a bar of 0.35 and 1.76 for predicting no change", "least_change_taken_as_resolved": "0.95 eV"}, "conduction offset": {"bar": "missed, with a mean error in a change of 0.70 eV, against a bar of 0.35 and 1.42 for predicting no change", "least_change_taken_as_resolved": "0.95 eV"}}}, "known_limit": "Our DFT code often warns that a k-mesh, which is shifted off Γ, lacks the crystal's symmetry. For 107 bulk crystals with that warning, the HSE06 gaps were within 0.1 eV of VASP's. Its effect on the slabs is untested.", "warnings": ["Nothing tests how far the two crystals would react in time, or whether this interface could be grown. Other faces, endings or oxygen contents can give very different values."], "substrate": {"formula": "Cs2TeCl6", "space_group": "Fm-3m", "lattice_lengths_A": [10.383, 10.383, 10.383], "face": "(111)", "cells_in_the_ending": 1, "outer_planes_before_relaxing": "CsCl₃, Te at 1.5 Å, CsCl₃ at 3.0 Å", "on_the_relaxed_bare_face": "each element's outermost atom lies at a depth of 0.0 Å for Cl, 0.1 Å for Cs and 1.4 Å for Te", "hse06_gap_eV": 3.19, "r2scan_rvv10_gap_without_spin_orbit_coupling_eV": 2.78, "spin_orbit_coupling_included": true, "bare_ionisation_energy_eV": 6.44, "bare_electron_affinity_eV": 3.25}, "film": {"formula": "HfS2", "space_group": "P-3m1", "lattice_lengths_A": [3.63, 3.63, 5.885], "face": "(0001)", "cells_in_the_ending": 1, "outer_planes_before_relaxing": "S, Hf at 1.4 Å, S at 2.9 Å", "on_the_relaxed_bare_face": "each element's outermost atom lies at a depth of 0.0 Å for S and 1.4 Å for Hf", "note": "The lattice lengths are the unstrained crystal's, and the bare levels the strained film's.", "hse06_gap_eV": 1.85, "r2scan_rvv10_gap_without_spin_orbit_coupling_eV": 1.33, "spin_orbit_coupling_included": true, "bare_ionisation_energy_eV": 6.87, "bare_electron_affinity_eV": 5.03}, "fit": "4 cells of HfS₂(0001) on 1 of Cs₂TeCl₆(111), with [1-210] along [10-1], in 46.7 Å² and 84 atoms; the film is strained by +1.1% and +1.1% in the plane and −0.6% along its normal", "values": {"valence_offset_eV": -0.26, "conduction_offset_eV": -1.61, "work_of_separation_J_per_m2": 0.25, "shortest_distance_across_A": 3.74, "interface_dipole_eV": 0.17, "alignment": "staggered (type II), with the lower conduction edge in HfS₂ and the higher valence edge in Cs₂TeCl₆"}, "standard_errors": {}, "definitions": {"valence_offset_eV": "The film's valence edge less the substrate's.", "conduction_offset_eV": "The film's conduction edge less the substrate's.", "work_of_separation_J_per_m2": "The energy to part the interface into two relaxed slabs, with the film still strained.", "shortest_distance_across_A": "The shortest distance between an atom of the substrate and one of the film.", "interface_dipole_eV": "How far joining raises the film's levels against the substrate's, from where a common vacuum level puts them."}, "search": ["the learned potential PET-MAD, with D3's dispersion, relaxed 32 placings, and has a work of separation of 0.27 J/m² for this one", "Cs₂TeCl₆ ends, before relaxing and in one cell of its face, in CsCl₃, Te at 1.5 Å, CsCl₃ at 3.0 Å", "HfS₂ ends, before relaxing and in one cell of its face, in S, Hf at 1.4 Å, S at 2.9 Å"], "other_endings": [], "bonding": "shortest distance across 3.74 Å (S–Cl, the film's atom first); contacts within 1.17 times their covalent radii and 0.7 Å of both atoms' shortest: S–Cs 6.4 per nm² at 3.81–3.82 Å", "structure": {"cell_A": [[7.342, 0.0, 0.0], [-3.671, 6.358, 0.0], [0.0, 0.0, 57.6]], "symbols": "Cs Cl Cl Cl Te Cl Cl Cl Cs Cs Cl Cl Cl Te Cl Cl Cl Cs Cs Cl Cl Cl Te Cl Cl Cl Cs Cs Cl Cl Cl Te Cl Cl Cl Cs S Hf S S Hf S S Hf S S Hf S S Hf S S Hf S S Hf S S Hf S S Hf S S Hf S S Hf S S Hf S S Hf S S Hf S S Hf S S Hf S", "substrate_atoms": 36, "positions_from_the_learned_potential_A": [[0.0, 4.24, 6.66], [5.52, 1.05, 6.59], [3.67, 4.25, 6.58], [1.82, 1.06, 6.59], [0.0, 0.0, 8.02], [-1.87, 5.32, 9.53], [0.0, 2.07, 9.53], [1.87, 5.32, 9.53], [3.68, 2.12, 9.6], [0.0, 0.0, 12.58], [1.87, 3.16, 12.61], [3.67, 0.04, 12.61], [5.47, 3.16, 12.61], [3.67, 2.12, 14.08], [5.47, 1.08, 15.56], [3.67, 4.2, 15.56], [1.87, 1.08, 15.56], [0.0, 4.24, 15.58], [3.67, 2.12, 18.58], [-1.8, 5.28, 18.61], [0.0, 2.16, 18.61], [1.8, 5.28, 18.61], [-0.0, 4.24, 20.08], [1.8, 3.2, 21.55], [0.0, 6.32, 21.55], [-1.8, 3.2, 21.55], [0.0, 0.0, 21.58], [0.01, 4.23, 24.58], [5.55, 1.03, 24.62], [3.68, 4.27, 24.61], [1.81, 1.03, 24.61], [-3.66, 6.35, 26.13], [-1.83, 5.29, 27.54], [0.02, 2.1, 27.54], [1.85, 5.29, 27.54], [3.69, 2.12, 27.53], [-1.8, 5.3, 51.02], [-3.64, 6.35, 49.6], [1.86, 1.06, 48.19], [-1.81, 5.3, 45.18], [0.02, 0.0, 43.76], [1.86, 1.06, 42.34], [-1.81, 5.3, 39.33], [0.02, 0.0, 37.91], [1.86, 1.06, 36.49], [-1.82, 5.3, 33.49], [-3.65, 6.35, 32.07], [1.86, 1.06, 30.66], [3.7, 2.12, 51.02], [1.87, 3.17, 49.6], [3.7, 4.24, 48.19], [3.7, 2.12, 45.18], [1.86, 3.18, 43.76], [3.7, 4.24, 42.34], [3.7, 2.12, 39.33], [1.86, 3.18, 37.91], [3.7, 4.24, 36.49], [3.69, 2.12, 33.49], [1.85, 3.17, 32.08], [3.69, 4.23, 30.66], [1.87, 5.3, 51.02], [0.03, 6.35, 49.6], [5.54, 1.06, 48.19], [1.86, 5.3, 45.18], [3.7, 0.0, 43.76], [5.53, 1.06, 42.34], [1.86, 5.3, 39.33], [3.7, 0.0, 37.91], [5.53, 1.06, 36.49], [1.86, 5.3, 33.49], [0.02, 6.35, 32.08], [5.52, 1.06, 30.66], [0.03, 2.12, 51.02], [-1.8, 3.17, 49.6], [0.03, 4.24, 48.19], [0.02, 2.12, 45.18], [-1.81, 3.18, 43.76], [0.02, 4.24, 42.34], [0.02, 2.12, 39.33], [-1.81, 3.18, 37.91], [0.02, 4.24, 36.49], [0.02, 2.11, 33.49], [-1.82, 3.17, 32.09], [0.02, 4.23, 30.66]], "relaxed_positions_A": [[0.0, 4.24, 6.66], [5.52, 1.05, 6.59], [3.67, 4.25, 6.58], [1.82, 1.06, 6.59], [0.0, 0.0, 8.02], [-1.87, 5.32, 9.53], [0.0, 2.07, 9.53], [1.87, 5.32, 9.53], [3.68, 2.12, 9.6], [0.0, 0.0, 12.58], [1.87, 3.16, 12.61], [3.67, 0.04, 12.61], [5.47, 3.16, 12.61], [3.67, 2.12, 14.08], [5.47, 1.08, 15.56], [3.67, 4.2, 15.56], [1.87, 1.08, 15.56], [0.0, 4.24, 15.58], [3.67, 2.12, 18.58], [-1.8, 5.28, 18.61], [0.0, 2.16, 18.61], [1.8, 5.28, 18.61], [0.0, 4.24, 20.08], [1.8, 3.2, 21.55], [0.0, 6.32, 21.55], [-1.8, 3.2, 21.55], [0.0, 0.0, 21.58], [0.01, 4.23, 24.57], [5.56, 1.03, 24.63], [3.68, 4.28, 24.62], [1.8, 1.03, 24.62], [-3.66, 6.35, 26.13], [-1.83, 5.29, 27.56], [0.01, 2.11, 27.56], [1.85, 5.29, 27.56], [3.68, 2.11, 27.46], [-1.81, 5.29, 51.03], [-3.64, 6.34, 49.61], [1.86, 1.05, 48.19], [-1.81, 5.3, 45.18], [0.02, -0.0, 43.77], [1.86, 1.06, 42.35], [-1.81, 5.3, 39.33], [0.02, -0.0, 37.91], [1.86, 1.06, 36.5], [-1.82, 5.3, 33.48], [-3.65, 6.35, 32.05], [1.86, 1.06, 30.64], [3.7, 2.11, 51.03], [1.87, 3.16, 49.61], [3.7, 4.23, 48.19], [3.69, 2.12, 45.18], [1.86, 3.18, 43.77], [3.69, 4.24, 42.35], [3.69, 2.12, 39.33], [1.86, 3.18, 37.91], [3.69, 4.24, 36.5], [3.69, 2.11, 33.48], [1.85, 3.18, 32.06], [3.69, 4.23, 30.64], [1.86, 5.29, 51.03], [0.03, 6.34, 49.61], [5.53, 1.05, 48.19], [1.86, 5.3, 45.18], [3.69, -0.0, 43.77], [5.53, 1.06, 42.35], [1.86, 5.3, 39.33], [3.69, -0.0, 37.91], [5.53, 1.06, 36.5], [1.86, 5.3, 33.48], [0.02, 6.35, 32.06], [5.52, 1.06, 30.64], [0.03, 2.11, 51.03], [-1.81, 3.16, 49.61], [0.03, 4.23, 48.19], [0.02, 2.12, 45.18], [-1.81, 3.18, 43.77], [0.02, 4.24, 42.35], [0.02, 2.12, 39.33], [-1.81, 3.18, 37.91], [0.02, 4.24, 36.5], [0.02, 2.11, 33.48], [-1.81, 3.18, 32.06], [0.02, 4.23, 30.64]], "largest_force_eV_per_A": 0.061}, "run_times": ["structure search with the learned potential PET-MAD and D3 (84 atoms): 115 s on 16 vCPUs (AMD EPYC).", "r²SCAN+rVV10 potentials and edges of a bulk crystal in our DFT code, 2 runs (3 to 9 atoms): 5 to 7 s each on 16 vCPUs (AMD EPYC).", "HSE06 band edges of a bulk crystal in our DFT code, 2 runs (3 to 9 atoms): 8 to 10 s each on 16 vCPUs (AMD EPYC).", "r²SCAN+rVV10 relaxation of a slab in our DFT code, 3 runs (36 to 84 atoms): 34 to 350 s each on 16 vCPUs (AMD EPYC, Intel Xeon).", "r²SCAN+rVV10 single point of a slab in our DFT code, 3 runs (36 to 84 atoms): 19 to 119 s each on 16 vCPUs (AMD EPYC, Intel Xeon)."]}